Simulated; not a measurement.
{"material": "I-43d Y₂C₃(100) on I4/mmm K₂HgO₂(001)", "family": "metals on semiconductors and insulators", "design": {"substrate": "K2HgO2", "film": "Y2C3", "fit": 1}, "method": "One abrupt interface between two stoichiometric slabs in vacuum, at 0 K, with the film strained to the substrate. Indices are on the axes of each space group's standard setting. Each crystal was relaxed beforehand in r²SCAN+rVV10 in VASP. The learned potential PET-MAD ranked its faces and endings, and with D3 chose the arrangement, and but for magnetic metals and some other magnets set the film's thinning and inner displacements and each slab's far face, which DFT holds as they are. r²SCAN+rVV10 in our DFT code (PAW, 480 eV, dipole correction) relaxed up to 6 Å on each side of the interface, and the same atoms of each slab alone, for up to three pairs of endings. The values are those of the pair with the highest work of separation less the cost of its two cuts, which is the potential's less what the bare slabs gain in DFT. Band edges are those of the unstrained bulk crystals in HSE06, plus any spin–orbit shift from r²SCAN in VASP, lined up by the atoms' potentials in each slab's middle, and followed to the interface along any field there.", "check_against_measurements": {"summary": "The barriers were compared with published measurements on 249 pairs, whatever face was measured and with a pair's two barriers related by its measured gap, and were 0.45 eV off for electrons and 0.53 for holes (root mean square), with the largest misses on wide gaps. Their differences between two substrates under one metal beat predicting none, though for electrons only narrowly without the gaps of over 5 eV, but those between two metals on one substrate didn't: they were 0.44 eV off against 0.38, though 70% of those measured at 0.2 eV or more had the right sign. The works were compared with those of 62 pairs, mostly from liquid drops on ceramics or glass and then raised by 28% (the median by which the solid metals' calculated surface energies exceed their liquids' measured surface tensions), and were 0.76 J/m² too high on average, most of all on nitrides, SiC and diamond, and their differences were worse than predicting none (1.04 against 0.54 J/m²). The dipole is unchecked. Where two metals' barriers were calculated to differ by 0.65 eV or more, the measured difference was typically a third of that, so a ranking of metals is the calculation's, and may not hold in real contacts. The 25 electron barriers that were calculated at 0.6 eV or less, with 1.5 eV or more for holes, were 0.5 eV too low on average. About a fifth of the library was added after this comparison: most of its magnets, ordered alloys and semimetals, every crystal of over 24 atoms, and those with Pr, Nd or a noble gas. Eleven electron barriers with those metals, seven of them Cr's, were then 0.77 eV off, or 0.43 without Cr on BN, which was 2.2 eV too low. Three more were stopped unfinished.", "properties": {"electron barrier": {"bar": "missed, with an error in a change of substrate of 0.63 eV, against a bar of 0.40 and 1.31 for predicting no change", "least_change_taken_as_resolved": "0.65 eV"}, "hole barrier": {"bar": "missed, with an error in a change of substrate of 0.80 eV, against a bar of 0.40 and 1.71 for predicting no change", "least_change_taken_as_resolved": "0.8 eV"}}, "failed": {"a barrier's change between two metals on one substrate": "an error of 0.44 eV, against a bar of 0.40 and 0.38 for predicting no change", "work of separation": "an error in a change of 1.04 J/m², against a bar of 0.45 and 0.54 for predicting no change"}}, "known_limit": "Against measurements of liquid metals on crystals with a gap, this method's works of separation did worse than predicting no change. They are those of ideal, clean faces, and can be many times the measured ones, above all on diamond, SiC and nitrides. Our DFT code often warns that a k-mesh, which is shifted off Γ, lacks the crystal's symmetry. For 107 bulk crystals with that warning, the HSE06 gaps were within 0.1 eV of VASP's. Its effect on the slabs is untested.", "warnings": ["Nothing tests how far the two crystals would react in time, or whether this interface could be grown. Other faces, endings or oxygen contents can give very different values."], "caution": "Some of these results are doubtful; see the notes after them.", "substrate": {"formula": "K2HgO2", "space_group": "I4/mmm", "lattice_lengths_A": [3.856, 3.856, 13.988], "face": "(001)", "cells_in_the_ending": 1, "outer_planes_before_relaxing": "K, O at 0.4 Å, Hg at 2.4 Å", "on_the_relaxed_bare_face": "each element's outermost atom lies at a depth of 0.0 Å for K, 0.4 Å for O and 2.4 Å for Hg", "hse06_gap_eV": 3.29, "r2scan_rvv10_gap_without_spin_orbit_coupling_eV": 2.36, "spin_orbit_coupling_included": true, "bare_ionisation_energy_eV": 3.85, "bare_electron_affinity_eV": 0.56}, "film": {"formula": "Y2C3", "space_group": "I-43d", "lattice_lengths_A": [8.221, 8.221, 8.221], "face": "(100)", "cells_in_the_ending": 1, "outer_planes_before_relaxing": "Y₂C, Y₂C at 1.3 Å, C₄ at 1.7 Å, Y₂C at 2.1 Å", "on_the_relaxed_bare_face": "each element's outermost atom lies at a depth of 0.0 Å for Y and 0.5 Å for C", "note": "The lattice lengths are the unstrained crystal's, and the bare levels the strained film's.", "bare_work_function_eV": 2.91}, "fit": "2 cells of Y₂C₃(100) on 9 of K₂HgO₂(001), with [01-1] along [010], in 133.8 Å² and 255 atoms; the film is strained by −0.5% and −0.5% in the plane and +0.9% along its normal", "values": {"electron_barrier_eV": 0.64, "hole_barrier_eV": 2.65, "work_of_separation_J_per_m2": 1.8, "shortest_distance_across_A": 2.0, "interface_dipole_eV": 1.71}, "standard_errors": {}, "definitions": {"electron_barrier_eV": "The substrate's conduction edge less the Fermi level.", "hole_barrier_eV": "The Fermi level less the substrate's valence edge.", "work_of_separation_J_per_m2": "The energy to part the interface into two relaxed slabs, with the film still strained.", "shortest_distance_across_A": "The shortest distance between an atom of the substrate and one of the film.", "interface_dipole_eV": "How far joining raises the film's levels against the substrate's, from where a common vacuum level puts them."}, "search": ["the learned potential PET-MAD, with D3's dispersion, relaxed 30 placings of 3 pairs of endings, and has a work of separation of 1.46 J/m² for this one", "K₂HgO₂ ends, before relaxing and in one cell of its face, in K, O at 0.4 Å, Hg at 2.4 Å", "Y₂C₃ ends, before relaxing and in one cell of its face, in Y₂C, Y₂C at 1.3 Å, C₄ at 1.7 Å, Y₂C at 2.1 Å"], "other_endings": ["in the same DFT with Y₂C₃ ending in C₂, Y₂C at 0.4 Å, Y₂C at 1.7 Å, C₄ at 2.1 Å, which ranks 1.08 J/m² behind: electron barrier 0.13 eV, hole barrier 3.15 eV, dipole +2.19 eV and work of separation 0.73 J/m², with a bare work function of 2.89 eV for Y₂C₃ and Y–O nearest across (its joined cell's furthest atom, of K, moved 1.82 Å; less sure, for charge in r²SCAN's own bands and a rearranged joined cell)", "in the same DFT with Y₂C₃ ending in C₄, Y₂C at 0.4 Å, Y₂C at 1.7 Å, C₄ at 2.1 Å, which ranks 1.32 J/m² behind: electron barrier 0.22 eV, hole barrier 3.07 eV, dipole +2.94 eV and work of separation 0.51 J/m², with a bare work function of 3.73 eV for Y₂C₃ and Y–O nearest across (its joined cell's furthest atom, of C, moved 1.11 Å; less sure, for charge in r²SCAN's own bands)"], "bonding": "shortest distance across 2.00 Å (Y–O, the film's atom first); contacts within 1.17 times their covalent radii and 0.7 Å of both atoms' shortest: Y–O 9.0 per nm² at 2.00–2.26 Å, C–K 3.7 per nm² at 2.87–3.12 Å, Y–K 3.0 per nm² at 3.39–4.12 Å", "structure": {"cell_A": [[11.568, 0.0, 0.0], [0.0, 11.568, 0.0], [0.0, 0.0, 46.08]], "symbols": "K O Hg O K K O Hg O K K O Hg O K K O Hg O K K O Hg O K K O Hg O K K O Hg O K K O Hg O K K O Hg O K K O Hg O K K O Hg O K K O Hg O K K O Hg O K K O Hg O K K O Hg O K K O Hg O K K O Hg O K K O Hg O K K O Hg O K K O Hg O K K O Hg O K K O Hg O K K O Hg O K K O Hg O K K O Hg O K K O Hg O K K O Hg O K C C C C C Y Y Y Y C C C C C C Y Y Y Y C C C C C C Y Y Y Y C C C C C C Y Y Y Y C C C C C C Y Y Y Y C C C C C C Y Y Y Y C C C C C C Y Y Y Y C C C C C C Y Y Y Y C C C C C C Y Y Y Y C C C C C C Y Y Y Y C C C C C C Y Y Y Y C C C C C C Y Y Y Y C", "substrate_atoms": 135, "positions_from_the_learned_potential_A": [[1.93, 1.93, 6.85], [3.86, 3.86, 7.27], [0.0, 0.0, 9.25], [11.56, 11.57, 11.22], [1.93, 1.93, 11.6], [0.0, 0.0, 13.84], [1.93, 1.93, 14.23], [1.93, 1.93, 16.22], [1.93, 1.93, 18.21], [0.0, 0.0, 18.6], [1.93, 1.93, 20.84], [3.8, 3.82, 21.53], [0.15, 0.16, 23.07], [0.2, 0.24, 25.06], [1.13, 2.45, 26.05], [1.93, 5.79, 6.85], [3.86, 7.72, 7.27], [0.0, 3.86, 9.25], [11.56, 3.86, 11.22], [1.93, 5.78, 11.6], [0.0, 3.86, 13.84], [1.93, 5.78, 14.23], [1.93, 5.78, 16.22], [1.93, 5.78, 18.21], [0.0, 3.86, 18.6], [1.93, 5.78, 20.84], [3.85, 7.75, 21.45], [11.22, 4.27, 23.59], [10.8, 4.57, 25.62], [1.93, 5.84, 25.44], [1.93, 9.64, 6.85], [3.86, 0.0, 7.27], [0.0, 7.71, 9.25], [11.56, 7.71, 11.22], [1.93, 9.64, 11.6], [0.0, 7.71, 13.84], [1.93, 9.64, 14.23], [1.93, 9.64, 16.22], [1.93, 9.64, 18.21], [0.0, 7.71, 18.6], [1.93, 9.64, 20.84], [3.86, 11.57, 21.64], [11.48, 7.66, 23.2], [11.17, 7.7, 25.22], [1.52, 9.64, 25.13], [5.79, 1.93, 6.85], [7.72, 3.86, 7.27], [3.86, 0.0, 9.25], [3.85, 11.57, 11.22], [5.78, 1.93, 11.6], [3.86, 0.0, 13.84], [5.78, 1.93, 14.23], [5.78, 1.93, 16.22], [5.78, 1.93, 18.21], [3.86, 0.0, 18.6], [5.78, 1.93, 20.84], [7.69, 3.78, 21.14], [4.07, 11.33, 23.57], [4.22, 11.16, 25.63], [6.31, 1.95, 25.06], [5.79, 5.79, 6.85], [7.72, 7.72, 7.27], [3.86, 3.86, 9.25], [3.85, 3.86, 11.22], [5.78, 5.78, 11.6], [3.86, 3.86, 13.84], [5.78, 5.78, 14.23], [5.78, 5.78, 16.22], [5.78, 5.78, 18.21], [3.86, 3.86, 18.6], [5.78, 5.78, 20.84], [7.84, 7.56, 21.35], [3.74, 3.35, 23.44], [3.76, 2.76, 25.37], [5.83, 6.13, 25.62], [5.79, 9.64, 6.85], [7.72, 0.0, 7.27], [3.86, 7.71, 9.25], [3.85, 7.71, 11.22], [5.78, 9.64, 11.6], [3.86, 7.71, 13.84], [5.78, 9.64, 14.23], [5.78, 9.64, 16.22], [5.78, 9.64, 18.21], [3.86, 7.71, 18.6], [5.78, 9.64, 20.84], [7.69, 11.54, 21.2], [3.91, 7.91, 23.42], [3.74, 7.98, 25.48], [6.81, 9.63, 26.08], [9.65, 1.93, 6.85], [0.01, 3.86, 7.27], [7.72, 0.0, 9.25], [7.71, 11.57, 11.22], [9.64, 1.93, 11.6], [7.71, 0.0, 13.84], [9.64, 1.93, 14.23], [9.64, 1.93, 16.22], [9.64, 1.93, 18.21], [7.71, 0.0, 18.6], [9.64, 1.93, 20.84], [11.54, 3.88, 21.69], [7.81, 11.47, 23.16], [7.99, 0.06, 25.16], [9.78, 1.81, 25.15], [9.65, 5.79, 6.85], [0.01, 7.72, 7.27], [7.72, 3.86, 9.25], [7.71, 3.86, 11.22], [9.64, 5.78, 11.6], [7.71, 3.86, 13.84], [9.64, 5.78, 14.23], [9.64, 5.78, 16.22], [9.64, 5.78, 18.21], [7.71, 3.86, 18.6], [9.64, 5.78, 20.84], [0.08, 7.69, 21.27], [7.78, 3.84, 23.07], [7.86, 3.97, 25.08], [8.93, 6.37, 24.41], [9.65, 9.64, 6.85], [0.01, 0.0, 7.27], [7.72, 7.71, 9.25], [7.71, 7.71, 11.22], [9.64, 9.64, 11.6], [7.71, 7.71, 13.84], [9.64, 9.64, 14.23], [9.64, 9.64, 16.22], [9.64, 9.64, 18.21], [7.71, 7.71, 18.6], [9.64, 9.64, 20.84], [0.05, 0.05, 21.12], [7.04, 8.34, 23.21], [8.35, 6.37, 26.92], [9.87, 10.01, 25.43], [7.27, 0.05, 38.87], [0.82, 10.91, 38.87], [7.84, 1.13, 39.21], [0.26, 9.84, 39.23], [9.83, 5.48, 38.8], [11.24, 7.55, 38.65], [8.42, 3.42, 38.64], [0.39, 4.11, 37.48], [1.91, 1.08, 37.48], [9.85, 5.52, 37.5], [3.78, 2.79, 36.85], [10.09, 2.4, 36.85], [2.73, 3.47, 37.24], [11.14, 1.72, 37.23], [6.94, 2.59, 36.73], [11.29, 10.37, 36.61], [8.37, 0.6, 36.61], [8.95, 4.04, 35.4], [4.92, 1.13, 35.42], [6.95, 2.57, 35.38], [1.36, 11.52, 35.29], [0.95, 5.23, 35.27], [2.3, 0.86, 34.97], [11.54, 4.34, 34.97], [9.85, 11.24, 34.65], [11.32, 1.75, 34.59], [2.56, 3.44, 34.6], [0.3, 9.79, 33.35], [7.77, 1.19, 33.36], [9.84, 11.3, 33.32], [9.56, 2.87, 32.76], [4.29, 2.34, 32.77], [8.56, 3.72, 32.98], [5.27, 1.48, 32.99], [1.13, 2.57, 32.61], [11.27, 4.58, 32.48], [2.6, 0.6, 32.56], [8.98, 9.79, 31.29], [10.68, 1.15, 31.39], [1.09, 2.61, 31.24], [7.34, 0.06, 30.78], [0.83, 10.99, 30.83], [8.07, 1.19, 30.85], [11.5, 9.96, 30.91], [10.05, 5.3, 30.5], [11.27, 7.46, 30.49], [8.36, 3.57, 30.48], [0.44, 4.01, 29.31], [2.03, 1.02, 29.53], [9.89, 5.54, 29.18], [2.83, 3.03, 28.51], [10.32, 2.41, 28.06], [2.73, 4.34, 28.27], [11.0, 1.38, 28.47], [7.17, 2.92, 28.33], [11.28, 10.42, 28.61], [8.39, 0.78, 28.49], [8.96, 4.24, 27.0], [4.15, 1.35, 27.04], [6.21, 2.13, 27.86], [1.49, 5.84, 38.87], [6.6, 5.13, 38.87], [2.05, 6.91, 39.21], [6.04, 4.06, 39.23], [4.04, 11.26, 38.8], [5.46, 1.77, 38.65], [2.64, 9.21, 38.64], [6.17, 9.89, 37.48], [7.69, 6.87, 37.48], [4.06, 11.3, 37.5], [9.56, 8.58, 36.85], [4.3, 8.19, 36.85], [8.51, 9.26, 37.24], [5.35, 7.5, 37.23], [1.15, 8.38, 36.73], [5.51, 4.58, 36.61], [2.58, 6.38, 36.61], [3.17, 9.83, 35.4], [10.7, 6.92, 35.42], [1.17, 8.35, 35.38], [7.14, 5.74, 35.29], [6.73, 11.01, 35.27], [8.09, 6.65, 34.97], [5.76, 10.12, 34.97], [4.07, 5.46, 34.65], [5.53, 7.53, 34.59], [8.34, 9.22, 34.6], [6.09, 4.01, 33.35], [1.98, 6.98, 33.36], [4.06, 5.52, 33.32], [3.77, 8.66, 32.76], [10.07, 8.12, 32.77], [2.78, 9.51, 32.98], [11.05, 7.26, 32.99], [6.89, 8.34, 32.58], [5.48, 10.37, 32.51], [8.35, 6.4, 32.5], [3.15, 3.98, 31.36], [4.93, 6.97, 31.32], [6.9, 8.47, 31.22], [1.53, 5.75, 30.8], [6.64, 5.26, 30.84], [2.22, 6.92, 30.9], [5.79, 4.19, 30.87], [4.1, 11.24, 30.38], [5.55, 1.71, 30.5], [2.54, 9.3, 30.52], [6.17, 9.98, 29.48], [7.66, 6.87, 29.06], [4.08, 11.31, 29.01], [9.27, 8.8, 28.53], [5.18, 7.97, 28.52], [8.76, 10.02, 28.5], [5.18, 6.65, 28.44], [0.8, 8.22, 28.46], [5.18, 4.35, 28.56], [2.69, 6.63, 28.6], [3.84, 9.51, 27.08], [10.47, 7.06, 27.25], [1.76, 8.96, 27.92]], "relaxed_positions_A": [[1.93, 1.93, 6.85], [3.86, 3.86, 7.27], [0.0, 0.0, 9.25], [11.56, 11.57, 11.22], [1.93, 1.93, 11.6], [0.0, 0.0, 13.84], [1.93, 1.93, 14.23], [1.93, 1.93, 16.22], [1.93, 1.93, 18.21], [0.0, 0.0, 18.6], [1.93, 1.93, 20.84], [3.83, 3.78, 21.66], [0.09, 0.19, 23.08], [0.07, 0.22, 25.06], [1.11, 2.43, 26.08], [1.93, 5.79, 6.85], [3.86, 7.72, 7.27], [0.0, 3.86, 9.25], [11.56, 3.86, 11.22], [1.93, 5.78, 11.6], [0.0, 3.86, 13.84], [1.93, 5.78, 14.23], [1.93, 5.78, 16.22], [1.93, 5.78, 18.21], [0.0, 3.86, 18.6], [1.93, 5.78, 20.84], [3.91, 7.78, 21.53], [11.79, 3.85, 23.23], [10.83, 5.05, 27.59], [1.53, 5.93, 25.8], [1.93, 9.64, 6.85], [3.86, 0.0, 7.27], [0.0, 7.71, 9.25], [11.56, 7.71, 11.22], [1.93, 9.64, 11.6], [0.0, 7.71, 13.84], [1.93, 9.64, 14.23], [1.93, 9.64, 16.22], [1.93, 9.64, 18.21], [0.0, 7.71, 18.6], [1.93, 9.64, 20.84], [3.86, 11.6, 21.85], [12.43, 7.51, 23.02], [10.82, 7.95, 25.87], [1.22, 9.53, 25.38], [5.79, 1.93, 6.85], [7.72, 3.86, 7.27], [3.86, 0.0, 9.25], [3.85, 11.57, 11.22], [5.78, 1.93, 11.6], [3.86, 0.0, 13.84], [5.78, 1.93, 14.23], [5.78, 1.93, 16.22], [5.78, 1.93, 18.21], [3.86, 0.0, 18.6], [5.78, 1.93, 20.84], [7.66, 3.78, 21.38], [3.95, 11.42, 23.8], [4.11, 11.26, 25.84], [6.3, 2.29, 25.36], [5.79, 5.79, 6.85], [7.72, 7.72, 7.27], [3.86, 3.86, 9.25], [3.85, 3.86, 11.22], [5.78, 5.78, 11.6], [3.86, 3.86, 13.84], [5.78, 5.78, 14.23], [5.78, 5.78, 16.22], [5.78, 5.78, 18.21], [3.86, 3.86, 18.6], [5.78, 5.78, 20.84], [7.65, 7.65, 21.15], [3.68, 3.33, 23.56], [3.69, 2.77, 25.53], [5.86, 6.44, 25.9], [5.79, 9.64, 6.85], [7.72, 0.0, 7.27], [3.86, 7.71, 9.25], [3.85, 7.71, 11.22], [5.78, 9.64, 11.6], [3.86, 7.71, 13.84], [5.78, 9.64, 14.23], [5.78, 9.64, 16.22], [5.78, 9.64, 18.21], [3.86, 7.71, 18.6], [5.78, 9.64, 20.84], [7.63, 11.6, 21.13], [3.82, 7.98, 23.53], [3.82, 8.2, 25.61], [6.51, 9.89, 25.91], [9.65, 1.93, 6.85], [0.01, 3.86, 7.27], [7.72, 0.0, 9.25], [7.71, 11.57, 11.22], [9.64, 1.93, 11.6], [7.71, 0.0, 13.84], [9.64, 1.93, 14.23], [9.64, 1.93, 16.22], [9.64, 1.93, 18.21], [7.71, 0.0, 18.6], [9.64, 1.93, 20.84], [11.55, 3.82, 21.12], [7.68, 11.71, 23.08], [7.82, 0.29, 25.05], [9.77, 1.8, 25.6], [9.65, 5.79, 6.85], [0.01, 7.72, 7.27], [7.72, 3.86, 9.25], [7.71, 3.86, 11.22], [9.64, 5.78, 11.6], [7.71, 3.86, 13.84], [9.64, 5.78, 14.23], [9.64, 5.78, 16.22], [9.64, 5.78, 18.21], [7.71, 3.86, 18.6], [9.64, 5.78, 20.84], [-0.1, 7.77, 21.13], [7.99, 3.91, 23.28], [8.3, 4.07, 25.28], [9.75, 6.32, 24.34], [9.65, 9.64, 6.85], [0.01, 0.0, 7.27], [7.72, 7.71, 9.25], [7.71, 7.71, 11.22], [9.64, 9.64, 11.6], [7.71, 7.71, 13.84], [9.64, 9.64, 14.23], [9.64, 9.64, 16.22], [9.64, 9.64, 18.21], [7.71, 7.71, 18.6], [9.64, 9.64, 20.84], [0.05, 0.05, 21.13], [7.26, 8.04, 23.2], [8.14, 6.48, 27.37], [9.63, 9.97, 25.08], [7.03, 0.14, 39.2], [0.58, 11.0, 39.2], [7.6, 1.22, 39.53], [0.02, 9.93, 39.55], [9.59, 5.57, 39.12], [11.01, 7.64, 38.97], [8.19, 3.51, 38.97], [0.15, 4.2, 37.8], [1.67, 1.18, 37.81], [9.61, 5.61, 37.82], [3.54, 2.88, 37.18], [9.85, 2.49, 37.17], [2.49, 3.56, 37.56], [10.9, 1.81, 37.56], [6.7, 2.68, 37.05], [11.05, 10.46, 36.93], [8.13, 0.69, 36.93], [8.71, 4.13, 35.72], [4.68, 1.22, 35.75], [6.71, 2.66, 35.7], [1.12, 11.61, 35.62], [0.71, 5.32, 35.59], [2.07, 0.95, 35.29], [11.31, 4.43, 35.29], [9.61, 11.33, 34.98], [11.08, 1.84, 34.92], [2.32, 3.53, 34.93], [0.06, 9.88, 33.67], [7.53, 1.28, 33.68], [9.61, 11.39, 33.64], [9.32, 2.96, 33.08], [4.05, 2.43, 33.09], [8.32, 3.81, 33.31], [5.03, 1.57, 33.31], [0.94, 2.68, 32.87], [11.14, 4.67, 32.88], [2.34, 0.69, 32.87], [8.68, 9.91, 31.66], [10.49, 1.29, 31.65], [0.95, 2.65, 31.5], [7.02, 0.08, 31.24], [0.59, 11.14, 31.24], [7.68, 1.28, 31.2], [11.35, 10.05, 31.21], [9.94, 5.32, 31.0], [10.95, 7.66, 30.83], [8.13, 3.58, 30.82], [0.08, 4.2, 29.49], [1.76, 1.14, 29.77], [9.18, 5.93, 30.14], [2.66, 3.12, 28.7], [9.9, 2.49, 29.2], [2.53, 4.43, 28.65], [10.55, 1.37, 28.93], [6.96, 3.01, 28.27], [11.03, 10.53, 28.91], [8.06, 0.83, 28.87], [8.72, 4.41, 27.39], [3.95, 1.4, 27.28], [5.93, 2.19, 28.2], [1.25, 5.93, 39.2], [6.37, 5.22, 39.2], [1.82, 7.0, 39.53], [5.81, 4.15, 39.55], [3.81, 11.35, 39.12], [5.22, 1.86, 38.97], [2.4, 9.3, 38.97], [5.93, 9.98, 37.8], [7.46, 6.96, 37.81], [3.83, 11.39, 37.82], [9.33, 8.67, 37.18], [4.07, 8.28, 37.17], [8.28, 9.35, 37.56], [5.12, 7.59, 37.56], [0.92, 8.47, 37.05], [5.27, 4.67, 36.93], [2.35, 6.47, 36.93], [2.93, 9.92, 35.72], [10.46, 7.01, 35.75], [0.93, 8.44, 35.7], [6.91, 5.83, 35.62], [6.5, 11.1, 35.59], [7.85, 6.74, 35.29], [5.52, 10.21, 35.29], [3.83, 5.55, 34.98], [5.29, 7.62, 34.92], [8.11, 9.31, 34.93], [5.85, 4.1, 33.67], [1.74, 7.07, 33.68], [3.82, 5.61, 33.64], [3.53, 8.75, 33.08], [9.84, 8.21, 33.09], [2.54, 9.6, 33.31], [10.82, 7.35, 33.31], [6.68, 8.46, 32.86], [5.26, 10.47, 32.87], [8.1, 6.46, 32.75], [2.89, 4.08, 31.67], [4.7, 7.07, 31.65], [6.66, 8.52, 31.49], [1.29, 5.85, 31.18], [6.34, 5.32, 31.26], [1.91, 7.05, 31.23], [5.59, 4.19, 31.15], [3.8, 11.35, 30.64], [5.25, 1.79, 30.83], [2.3, 9.39, 30.83], [5.83, 10.07, 29.78], [7.33, 7.15, 29.36], [3.78, 11.39, 29.27], [9.13, 8.91, 29.18], [4.76, 8.06, 28.9], [8.51, 10.04, 28.88], [4.89, 6.74, 28.83], [0.61, 8.32, 28.82], [5.0, 4.44, 28.88], [2.47, 6.73, 28.96], [3.64, 9.57, 27.28], [10.25, 7.23, 27.65], [1.56, 9.0, 28.22]], "largest_force_eV_per_A": 0.152}, "notes_on_the_results": {"warnings": ["The joined cell has rearranged, moving an atom of O in K₂HgO₂ by 2.8 Å and an atom of C in Y₂C₃ by 1.2 Å, and another search could end elsewhere.", "The crystals have begun to react or mix, and the values include that. These atoms have lost at least half of their shortest bonds to their own crystal, and are bonded to the other: 3 O of K₂HgO₂ (from Hg to Y)."]}, "run_times": ["structure search with the learned potential PET-MAD and D3 (255 atoms): 1,087 s on 16 vCPUs (AMD EPYC).", "r²SCAN+rVV10 potentials and edges of a bulk crystal in our DFT code (5 atoms): 7 s on 16 vCPUs (AMD EPYC).", "HSE06 band edges of a bulk crystal in our DFT code (5 atoms): 10 s on 16 vCPUs (AMD EPYC).", "r²SCAN+rVV10 relaxation of a slab in our DFT code, 9 runs (120 to 255 atoms): 199 to 3,899 s each on 16 vCPUs (Intel Xeon).", "r²SCAN+rVV10 single point of a slab in our DFT code, 3 runs (255 atoms): 575 to 1,164 s each on 60 vCPUs (Intel Xeon).", "r²SCAN+rVV10 single point of a slab in our DFT code, 4 runs (120 to 135 atoms): 215 to 374 s each on 16 vCPUs (Intel Xeon)."]}